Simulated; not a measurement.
{"series": "Adsorption of W(CO)6 on hydroxylated HfO₂", "what_changes": "its form and face", "about": "These values are gathered from the members' own records, and the series may have further members that aren't given here. A pair of members is compared in the methods that have both. The methods disagree on it if two put it in opposite orders, each by more than any stated margin, and it's otherwise too close to tell if one is within that margin. Signs are counted likewise. A percentage is null where the mean size is within the margin. Agreement between methods doesn't show that they're right.", "quantities": [{"quantity": "adsorption energy, in eV", "methods_and_checks": ["Plane-wave PAW DFT, with one adsorbate in a periodic slab's cell. A learned potential proposed the poses, r²SCAN+rVV10 relaxed the best, and the other functionals took its lowest structure, which they relaxed again on metals and left as it was elsewhere, so another form may be lower in them. Each value is for the lowest structure found in which the adsorbate stays whole, counted from the clean slab and the free adsorbate, and is negative for binding. A member that reacted in every start, or in effect in its lowest structure, is missing. Reactions weren't searched for and no barrier was calculated, so a member with no remark on a lower product may be only metastable too. Members can also differ in their cell, as each one's coverage shows, and unlike surfaces in their slab's thickness and in how fully they're ended."], "members": [{"member": "hydroxylated monoclinic HfO₂(-111), with 2.3 terminal OH and 2.3 bridging OH per nm²", "note": "0.8 per nm²; O bonded to the surface's Hf at 2.22 Å, hydrogen-bonded, with 1 O–H bond of the slab opened; its class is unchecked against measurements", "r²SCAN+rVV10": -1.26, "rev-vdW-DF2": -0.8, "RPBE-D3": -0.42, "HSE06-D3": -1.3, "ωB97M-V": -1.08}, {"member": "hydroxylated monoclinic HfO₂(001), with 7.6 bridging OH per nm²", "note": "0.9 per nm²; O partly bonded to the surface's Hf at 3.03 Å, hydrogen-bonded; its class is unchecked against measurements", "r²SCAN+rVV10": -0.76, "rev-vdW-DF2": -0.54, "RPBE-D3": -0.65, "HSE06-D3": -0.87, "ωB97M-V": -0.81}, {"member": "amorphous HfO₂ with 6.7 OH per nm²", "note": "0.8 per nm²; hydrogen-bonded, reaching below the outermost atoms; its class is unchecked against measurements", "r²SCAN+rVV10": -0.76, "rev-vdW-DF2": -0.57, "RPBE-D3": -0.74, "HSE06-D3": -1.0, "ωB97M-V": -0.82}], "agreement": {"margin": 0.05, "all methods": {"on_each_member's_sign": {"agree": 3, "disagree": 0}, "on_each_pair's_order": {"agree": 0, "disagree": 2, "too_close_to_tell": 1}}, "rev-vdW-DF2 against r²SCAN+rVV10": {"on_each_member's_sign": {"agree": 3, "disagree": 0}, "on_each_pair's_order": {"agree": 2, "disagree": 0, "too_close_to_tell": 1}, "mean_difference": 0.29, "mean_absolute_difference_as_percent_of_the_mean_size": 31.3, "mean_absolute_difference_in_changes_between_members_as_percent_of_their_mean_size": 54.0}, "RPBE-D3 against r²SCAN+rVV10": {"on_each_member's_sign": {"agree": 3, "disagree": 0}, "on_each_pair's_order": {"agree": 0, "disagree": 2, "too_close_to_tell": 1}, "mean_difference": 0.323, "mean_absolute_difference_as_percent_of_the_mean_size": 34.9, "mean_absolute_difference_in_changes_between_members_as_percent_of_their_mean_size": 164.0}, "HSE06-D3 against r²SCAN+rVV10": {"on_each_member's_sign": {"agree": 3, "disagree": 0}, "on_each_pair's_order": {"agree": 2, "disagree": 0, "too_close_to_tell": 1}, "mean_difference": -0.13, "mean_absolute_difference_as_percent_of_the_mean_size": 14.0, "mean_absolute_difference_in_changes_between_members_as_percent_of_their_mean_size": 40.0}, "ωB97M-V against r²SCAN+rVV10": {"on_each_member's_sign": {"agree": 3, "disagree": 0}, "on_each_pair's_order": {"agree": 2, "disagree": 0, "too_close_to_tell": 1}, "mean_difference": 0.0233, "mean_absolute_difference_as_percent_of_the_mean_size": 10.4, "mean_absolute_difference_in_changes_between_members_as_percent_of_their_mean_size": 48.0}}}]}